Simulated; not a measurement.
{"formula": "Fr2PtSb", "space_group": "Amm2", "property": "orbital make-up of the electronic states", "method": {"name": "r²SCAN+rVV10, with Löwdin's projections of the states", "program": "our DFT code", "known_error": "In our tests on 61 crystals, our DFT code and VASP agreed within 0.05 eV on a centre and 1 point on a share nine times in ten, but another choice of orbitals often changes a share by 10 to 60% of itself, and typically moves a centre by 0.1 eV, or by 0.3 for an early metal's d and 0.7 for a metal's p."}, "notes": ["Our DFT code projects the states on free atoms' orbitals, made orthogonal by Löwdin's method, and our own script averages over energy, so counts and shares are approximate.", "A shell's centre is the mean energy of the middle 80% of its filled states, over all its element's atoms, and its marks are the means around their 10% and 90% points. Its count includes its share of the bonds, so a formally empty shell has one too.", "Energies are from the Fermi level, and states are counted down to −12 eV, or −17 for Sb 5s and Sb 5p. A shell may have gaps between its marks, so its centre is a mean and needn't be a level. Weight in a distant band can pull a mark far out, and the centre too.", "Densities of states are of both spins, and are converged to about 5%, except beside narrow peaks and in dips. Those at the Fermi level are averaged over about 0.1 eV, so beside a steep edge they take in its tail.", "The empty d shell of Fr isn't projected on, though those of Ca, Sr and Ba are. So the other atoms' figures take in part of that weight, and can read up to about a fifth higher than they would beside one of those three.", "The rest of the states lies in shells that aren't named, such as most elements' outer s, or in no orbital, as between the atoms. Most metals' empty p shells aren't projected on, so their neighbours' counts and shares take in part of that weight.", "These states are calculated without spin–orbit coupling, which would split Pt 5d and Sb 5p.", "The remaining notes are on the crystal's structure and ground state.", "Nearly all the compounds of Fr from which the hull is built are copies of like elements' compounds, so a missing competing phase is likelier than usual.", "r²SCAN+rVV10 can give a metal moments that are too large, or that the real one lacks, and can choose the wrong order."], "values": {"filled_shells": {"Pt 5d": {"electrons_per_atom": 9.3, "centre_eV": -2.37, "lower_mark_eV": -3.8, "upper_mark_eV": -1.2}, "Sb 5s": {"electrons_per_atom": 1.7, "centre_eV": -9.06, "lower_mark_eV": -10.2, "upper_mark_eV": -5.6}, "Sb 5p": {"electrons_per_atom": 4.0, "centre_eV": -2.04, "lower_mark_eV": -4.5, "upper_mark_eV": -0.3}}, "states_at_the_fermi_level_per_eV_per_atom": 0.27, "mean_states_per_eV_per_atom_in_ranges_from_the_fermi_level": {"−1.5 to 0 eV": 0.56, "−0.3 to 0 eV": 0.61, "0 to 0.3 eV": 0.39, "0 to 1.5 eV": 0.22}, "shares_at_the_fermi_level_percent": {"Sb 5p": 52, "Pt 5d": 32, "the rest": 16}, "states_at_the_fermi_level_per_eV_per_atom_of_its_element": {"Pt 5d": 0.34, "Sb 5s": 0.003, "Sb 5p": 0.57}}, "structure": {"cell": {"a": 7.132, "b": 11.935, "c": 7.774}, "sites": [["Fr", "4d", 0, 0.1632, 0], ["Fr", "4e", 0.5, 0.1724, 0.3918], ["Pt", "4c", 0.2989, 0, 0.7016], ["Sb", "2a", 0, 0, 0.5193], ["Sb", "2b", 0.5, 0, 0.9759]], "relaxed_in": "r²SCAN+rVV10", "starting_structure": "a guess, made by putting other elements into another crystal's structure, with its cell estimated from like compounds, by learned potentials and a fit to DFT's volumes"}, "ground_state": {"method": "r²SCAN+rVV10", "program": "our DFT code", "energy_above_hull_meV_per_atom": 24, "magnetic_order": "antiferromagnetic"}, "notes_on_the_results": {"notes": ["Within 1.5 eV of the Fermi level the density of states, per eV and atom and averaged over about 0.1 eV, is highest (0.85) at −0.25 eV. It stays above half of that from −0.42 to −0.12 eV. Unaveraged, it is under 0.002, as in a gap or a very light band, from about +0.68 to +1.23 eV.", "The remaining notes are on the crystal's structure and ground state.", "Spin–orbit coupling takes the ground state's density of states at the Fermi level from 0.27 to 0.37 per eV per atom."]}, "run_times": {"this_property": ["Our DFT code, r²SCAN+rVV10 single point with density of states (16 atoms, 75 k-points, 486-point k-mesh for the density of states, spin-polarised): 5.0 min on 16 vCPUs (Intel Xeon)."]}}